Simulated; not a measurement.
{"property": "cleavage with guests", "host": "Mo", "host_structure": "bcc", "plane": "(1 0 0)", "guest": "Ni on Mo sites", "coverage": "2.52 per nm², which is 1 in 4 of the plane's own cells", "series": ["The cleavage of bcc Mo on (1 0 0), with guests on Mo sites, 1 in 4 cells", "The cleavage of bcc Mo on (1 0 0), with Ni on Mo sites"], "definition": "The guests lie in an ordered sheet at the cut. The work of separation is the energy to part the crystal at a cut, per unit area, and so is the sum of the two new faces' energies. The rigid one moves the two sides apart with no atom relaxed, and the traction is its slope with the opening. The relaxed work's change for each guest is the guest's energy on the new face less that in the crystal, which is the segregation energy in Rice and Wang's theory of embrittlement. A negative one weakens the crystal. The number of guests is fixed, as in a fast fracture, and every cell is neutral. The relaxed work takes them from their lowest form in the crystal to their lowest on a face, and the rigid one parts the crystal as it has relaxed around them. The rigid values are those of one cut. The cut one layer further along, or one that leaves the guests on the other half, can be weaker. Other defects of the same atoms in the crystal, such as an interstitial guest beside a vacancy, weren't searched, and may be lower. The z axis is the plane's normal, so a slab's upper face is (1 0 0).", "method": "r²SCAN in VASP 6.6.1 (a patched build), on 40 sites that are 15.8 Å thick, in a cell of 6.30 × 6.30 Å, with about 12.5 Å of vacuum once they're apart. The learned potential PET-MAD ranked the plane's cuts, of which r²SCAN's lowest was taken, and searched the clean faces for a reconstruction in this cell. It then relaxed the guest from the faces' outermost Mo sites, and from each sort of Mo site in the crystal, in 22 relaxations. r²SCAN relaxed the lowest forms, and every value and structure here is DFT's. In the crystal the plane's lattice and the cell's lean were held, and its height relaxed on the coarser mesh, so the traction at no opening isn't quite zero. Moments were tried with the guest in the crystal and on a face. In the guest's relaxations, the host's own atoms were given moments only on a face whose clean form has some. Proposed forms in which a layer peels off, or a whole dense plane of a clean face slides onto other sites, were left out, since in a metastable crystal they begin another phase. The slab's middle, with 8 of its atoms, was held as in the crystal. The rest was relaxed on 18 k-points, and the energy is on 49 k-points, with Methfessel–Paxton smearing of 0.16 eV and, where its faces differ, a dipole correction. A relaxation had that only if the slab has a gap and its two vacuum levels differ by over 1 eV. The closed cell has the same points in the plane, and its cut was opened by lengthening its third vector, with fewer points along that as it opens, which can move the curve's tail by up to 3% of the work. All values are from plane waves to 600 eV and the PAW datasets Mo_sv_GW and Ni_sv_GW. Stresses were corrected for the basis's Pulay stress. Moments, parallel on each face, were tried on any d elements among the atoms that lose bonds. A magnetic state is given if it's over 4 meV lower, so where moments are just setting in, a traction can be too high by a few per cent of the peak. PBEsol, RPBE and r²SCAN+rVV10 repeated the key energies, and the traction at r²SCAN's peak, as single points on its structures, strained to their own lattices, but for r²SCAN+rVV10, which is on r²SCAN's. The other functionals had the starting moments of r²SCAN's magnetic states, and tried no others. Bader's charges are from critic2. Neighbours are listed out to 3.33 Å, or to 1.22 times the nearest one's distance if that is more, and gaps are those on the k-mesh. There is no spin–orbit coupling, zero-point motion or temperature.", "known_errors": "On the cases calculated so far, the main method missed its check against published measurements, most of them taken from abstracts or at second hand: against solutes' measured enthalpies of segregation to elements' surfaces, the sign was right in 63 of 69. The size was off by 85% (0.33 eV) at the median of 30, and typically 1.7 times the measured one, and the order was right in 87% of the pairs whose measurements differ by over 30%. In a few tests, a finer k-mesh, a thicker slab or single points in a second code, our DFT code, moved a guest's change in the relaxed work by about 0.01 eV, or under 1% of its cell's work. A harder search of 9 random cases moved none by over 0.01 eV. Those forms are included, but a face, or a guest on a site, may have a lower one too. The changes in the rigid work and the traction depend far more on the guest's form, and on how it lies to the cut: with N in AlN, two equally low forms give the first as 0.0 and −1.0 eV. ", "doubts": ["Some of these results are doubtful; see the notes after them."], "change_in_the_relaxed_work_eV_per_guest": {"r2SCAN": -1.87, "PBEsol": -1.89, "RPBE": -1.79, "r2SCAN+rVV10": -1.89}, "agreement_on_that_change": "The methods agree on the sign. They span 0.1 eV, or 5% of their mean size.", "change_in_the_relaxed_work_percent": {"r2SCAN": -11.1, "PBEsol": -10.9, "RPBE": -11.9, "r2SCAN+rVV10": -10.2}, "change_in_the_rigid_work_eV_per_guest": {"r2SCAN": -1.8, "PBEsol": -1.72, "RPBE": -1.76, "r2SCAN+rVV10": -1.88}, "change_in_the_peak_traction_percent": {"r2SCAN": -8.4, "PBEsol": -7.2, "RPBE": -8.8, "r2SCAN+rVV10": -8.1}, "agreement_on_the_traction's_change": "The methods agree on the sign. They span 1.6 percentage points, or 20% of their mean size.", "relaxed_work_of_separation_J_per_m2": {"with_guests": {"r2SCAN": 6.05, "PBEsol": 6.31, "RPBE": 5.24, "r2SCAN+rVV10": 6.72}, "clean": {"r2SCAN": 6.81, "PBEsol": 7.08, "RPBE": 5.96, "r2SCAN+rVV10": 7.48}}, "peak_traction_GPa": {"with_guests": {"r2SCAN": 39.2, "PBEsol": 39.1, "RPBE": 33.9, "r2SCAN+rVV10": 41.0}, "clean": {"r2SCAN": 42.9, "PBEsol": 42.2, "RPBE": 37.1, "r2SCAN+rVV10": 44.6}}, "cut": {"bonds_broken_in_the_cell": "16 Mo–Mo of 2.73 Å, 8 Mo–Mo of 3.15 Å", "outermost_atoms": "4 Mo on both faces", "gap_between_its_atomic_planes_ang": 1.58}, "perfect_crystal_r2SCAN": {"space_group": "Im-3m (229)", "conventional_cell_to_which_the_indices_refer": {"a_ang": 3.151}, "atoms": [{"element": "Mo", "neighbours_ang": "8 Mo at 2.729, 6 Mo at 3.151", "bader_charge_e": 0.0}]}, "guest_in_the_crystal_r2SCAN": {"distance_from_the_cut's_middle_ang": 0.78, "neighbours_ang": "8 Mo at 2.731, 2 Mo at 3.065, 4 Mo at 3.151", "bader_charge_e": -0.48, "expansion_along_the_normal_ang": -0.06, "starts_on_the_coarser_mesh": [{"start": "one of the search's", "ended": "as the one given"}], "structure": {"cell_ang": [[6.303, 0.0, 0.0], [0.0, 6.303, 0.0], [0.0, 0.0, 15.692]], "atoms_ang": ["Mo 1.568 -1.568 0.779", "Mo 3.151 -3.151 2.281", "Mo 4.726 -4.726 3.910", "Mo 6.303 -6.303 5.490", "Mo 7.879 -7.879 7.061", "Mo 9.454 -9.454 8.652", "Mo 11.029 -11.029 10.212", "Mo 12.606 -12.606 11.761", "Mo 14.174 -14.174 13.344", "Mo 1.568 1.568 0.779", "Mo 3.151 0.000 2.341", "Mo 4.726 -1.577 3.910", "Mo 6.303 -3.151 5.490", "Mo 7.879 -4.727 7.061", "Mo 9.454 -6.303 8.633", "Mo 11.029 -7.880 10.212", "Mo 12.606 -9.454 11.782", "Mo 14.174 -11.038 13.344", "Mo 15.757 -12.606 14.907", "Mo 4.735 -1.568 0.779", "Mo 6.303 -3.151 2.341", "Mo 7.880 -4.726 3.910", "Mo 9.454 -6.303 5.490", "Mo 11.030 -7.879 7.061", "Mo 12.606 -9.454 8.633", "Mo 14.182 -11.029 10.212", "Mo 15.757 -12.606 11.782", "Mo 17.340 -14.174 13.344", "Mo 18.908 -15.757 14.907", "Mo 4.735 1.568 0.779", "Mo 6.303 0.000 2.361", "Mo 7.880 -1.577 3.910", "Mo 9.454 -3.151 5.471", "Mo 11.030 -4.727 7.061", "Mo 12.606 -6.303 8.633", "Mo 14.182 -7.880 10.212", "Mo 15.757 -9.454 11.842", "Mo 17.340 -11.038 13.344", "Mo 18.908 -12.606 14.907", "Ni 15.757 -15.757 14.907"]}}, "guest_on_a_face_r2SCAN": {"face": "upper", "height_over_the_host's_outermost_atom_ang": -0.18, "neighbours_ang": "4 Mo at 2.540, 1 Mo at 2.789, 2 Mo at 3.144, 2 Mo at 3.168", "bader_charge_e": -0.52, "work_function_eV": {"upper_face": 3.69, "lower_face": 3.97}, "starts_on_the_coarser_mesh": [{"start": "one of the search's", "ended": "as the one given"}], "structure": {"cell_ang": [[6.303, 0.0, 0.0], [0.0, 6.303, 0.0], [0.0, 0.0, 26.7]], "atoms_ang": ["Mo 1.745 -1.403 6.363", "Mo 3.141 -3.162 7.792", "Mo 4.729 -4.724 9.407", "Mo 6.301 -6.304 10.966", "Mo 7.879 -7.879 12.553", "Mo 9.454 -9.454 14.128", "Mo 11.028 -11.030 15.731", "Mo 12.605 -12.606 17.242", "Mo 14.164 -14.161 18.906", "Mo 1.405 1.405 6.364", "Mo 3.161 0.008 7.795", "Mo 4.724 -1.579 9.408", "Mo 6.303 -3.152 10.962", "Mo 7.879 -4.727 12.553", "Mo 9.454 -6.303 14.128", "Mo 11.029 -7.879 15.732", "Mo 12.606 -9.453 17.259", "Mo 14.162 -11.049 18.908", "Mo 15.761 -12.594 20.242", "Mo 4.556 -1.747 6.365", "Mo 6.311 -3.142 7.795", "Mo 7.877 -4.729 9.407", "Mo 9.454 -6.303 10.962", "Mo 11.030 -7.879 12.553", "Mo 12.606 -9.454 14.128", "Mo 14.184 -11.027 15.732", "Mo 15.758 -12.605 17.259", "Mo 17.350 -14.164 18.908", "Mo 18.920 -15.753 20.242", "Mo 4.900 1.745 6.363", "Mo 6.295 -0.008 7.800", "Mo 7.882 -1.573 9.407", "Mo 9.453 -3.152 10.954", "Mo 11.030 -4.727 12.553", "Mo 12.606 -6.303 14.128", "Mo 14.182 -7.880 15.731", "Mo 15.757 -9.454 17.289", "Mo 17.353 -11.047 18.906", "Mo 18.895 -12.619 20.254", "Ni 15.757 -15.757 20.078"]}}, "clean_slab_r2SCAN": {"work_function_eV": 3.97, "largest_move_from_the_crystal's_sites_ang": 0.27, "gain_over_the_plane's_own_cell_by_reconstructing_J_per_m2": 0.15}, "rigid_opening_with_guests_r2SCAN": {"columns": ["opening_ang", "energy_J_per_m2", "traction_GPa", "largest_moment_muB"], "rows": ["0 | 0.0 | 0.28 | –", "0.25 | 0.375 | 27.2 | –", "0.45 | 1.027 | 36.6 | –", "0.66 | 1.834 | 39.2 | –", "0.9 | 2.756 | 36.8 | –", "1.4 | 4.343 | 26.3 | 0.41", "apart | 6.846 | – | 0.9"]}, "rigid_opening_clean_r2SCAN": {"columns": ["opening_ang", "energy_J_per_m2", "traction_GPa", "largest_moment_muB"], "rows": ["0 | 0.0 | -0.46 | –", "0.25 | 0.418 | 31.0 | –", "0.45 | 1.153 | 40.9 | –", "0.65 | 2.0 | 42.9 | –", "0.9 | 3.052 | 40.6 | –", "1.4 | 4.792 | 29.3 | –", "2.2 | 6.391 | 12.4 | 0.62", "apart | 7.573 | – | 0.74"]}, "notes_on_the_results": {"doubts": ["From either of two starts, a single point for PBEsol's value kept under half the moments of the state that it repeats, so it may be another magnetic state's.", "From either of two starts, a single point for RPBE's value kept under half the moments of the state that it repeats, so it may be another magnetic state's.", "A trial of moments didn't converge, so a lower magnetic state may have been missed.", "r²SCAN gave the host's atoms at the faces moments of up to 0.9 μB, though the crystal isn't a magnet. It tends to overstate metals' magnetism."]}, "run_times": ["r²SCAN relaxation of the crystal, in VASP (1 atoms): 178 s on 16 vCPUs (AMD EPYC).", "a search of cuts and their faces on the learned potential PET-MAD (10 atoms): 68 s on 16 vCPUs (Intel Xeon).", "r²SCAN relaxation of a slab, in VASP (10 atoms): 504 s on 16 vCPUs (AMD EPYC).", "r²SCAN trial of moments, in VASP (10 atoms): 2,384 s on 16 vCPUs (AMD EPYC).", "r²SCAN relaxation of a slab, from a shake, in VASP (10 atoms): 1,091 s on 16 vCPUs (AMD EPYC).", "a search of faces in a wider cell on the learned potential PET-MAD (40 atoms): 252 s on 16 vCPUs (Intel Xeon).", "r²SCAN relaxation of a slab, in VASP, 3 runs (40 atoms): 1,081 to 5,025 s each on 32 vCPUs (AMD EPYC).", "r²SCAN trial of moments, in VASP, 3 runs (40 atoms): 6,161 to 6,857 s each on 32 vCPUs (AMD EPYC).", "r²SCAN relaxation of a slab, from a shake, in VASP (40 atoms): 6,433 s on 32 vCPUs (AMD EPYC).", "a search of a guest's sites on the learned potential PET-MAD (40 atoms): 128 s on 16 vCPUs (AMD EPYC).", "r²SCAN single point of the closed cell, in VASP, 3 runs (40 atoms): 1,000 to 2,129 s each on 32 vCPUs (AMD EPYC).", "r²SCAN single point of a slab, in VASP, 4 runs (40 atoms): 3,921 to 8,397 s each on 32 vCPUs (AMD EPYC, Intel Xeon).", "r²SCAN single point of a partly opened cut, in VASP, 11 runs (40 atoms): 1,356 to 28,815 s each on 32 vCPUs (AMD EPYC, Intel Xeon).", "PBEsol relaxation of the crystal, in VASP (1 atoms): 78 s on 16 vCPUs (AMD EPYC).", "PBEsol single point of the closed cell, in VASP, 2 runs (40 atoms): 855 to 1,363 s each on 32 vCPUs (Intel Xeon).", "PBEsol single point of a slab, in VASP, 6 runs (40 atoms): 1,994 to 28,812 s each on 32 vCPUs (AMD EPYC, Intel Xeon).", "PBEsol single point of a partly opened cut, in VASP, 2 runs (40 atoms): 907 to 2,087 s each on 32 vCPUs (AMD EPYC, Intel Xeon).", "RPBE relaxation of the crystal, in VASP (1 atoms): 36 s on 16 vCPUs (AMD EPYC).", "RPBE single point of the closed cell, in VASP, 2 runs (40 atoms): 942 to 1,718 s each on 32 vCPUs (AMD EPYC, Intel Xeon).", "RPBE single point of a slab, in VASP, 6 runs (40 atoms): 1,734 to 21,050 s each on 32 vCPUs (AMD EPYC, Intel Xeon).", "RPBE single point of a partly opened cut, in VASP, 2 runs (40 atoms): 847 to 1,540 s each on 32 vCPUs (AMD EPYC).", "r²SCAN+rVV10 single point of the closed cell, in VASP, 2 runs (40 atoms): 1,224 to 1,371 s each on 32 vCPUs (AMD EPYC).", "r²SCAN+rVV10 single point of a slab, in VASP, 4 runs (40 atoms): 1,966 to 13,655 s each on 32 vCPUs (AMD EPYC, Intel Xeon).", "r²SCAN+rVV10 single point of a partly opened cut, in VASP, 2 runs (40 atoms): 1,543 to 1,623 s each on 32 vCPUs (AMD EPYC, Intel Xeon).", "r²SCAN relaxation of the crystal with its guest, in VASP (40 atoms): 3,446 s on 32 vCPUs (AMD EPYC).", "a single point, in VASP, with no result as it passed its time limit, 2 runs: 36,004 s each on 32 vCPUs (AMD EPYC, Intel Xeon)."]}